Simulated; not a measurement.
{"material": "Mo5Si3", "structure_type": "W5Si3 type", "space_group": "I4/mcm (140)", "method": "Plane-wave PAW DFT, on a perfect, fully ordered crystal. r²SCAN, PBEsol and RPBE each relaxed it at 0 K within its space group, and searched its primitive cell for a lower electronic or magnetic state. Each keeps its own lattice. The main method is r²SCAN, whose lattice and moments any further method takes, with no such search. Spin–orbit coupling is left out unless it's named. The values are thermal means at 295 K over the interpolated bands' Fermi surface, of both spins. ρλ is the resistivity times the mean free path if every state has the same path, and at equal specularity and reflection a lower one usually means that walls and grain boundaries cost less. Its mean is that of the mean conductivity. The ballistic conductance is per area of the named plane. Sheets are counted in the double-zone scheme where the space group sticks bands together. A separate HSE06 run did search for a lower state, and the doubts give its result. These values have no lab check of their own.", "conventional_cell_by_method": {"r²SCAN": {"a_A": 9.6412, "c_A": 4.8938}, "PBEsol": {"a_A": 9.6048, "c_A": 4.871}, "RPBE": {"a_A": 9.7244, "c_A": 4.9428}}, "primitive_cell_in_r²SCAN": {"vectors_A": [[-4.8206, 4.8206, 2.4469], [4.8206, -4.8206, 2.4469], [4.8206, 4.8206, -2.4469]], "fractional_sites": [["Si", 0.8328, 0.6672, 0.5], ["Si", 0.3328, 0.8328, 0.1656], ["Si", 0.6672, 0.1672, 0.8344], ["Si", 0.1672, 0.3328, 0.5], ["Si", 0.75, 0.75, 0.0], ["Si", 0.25, 0.25, 0.0], ["Mo", 0.9231, 0.2239, 0.1471], ["Mo", 0.0769, 0.7761, 0.8529], ["Mo", 0.2239, 0.0769, 0.3008], ["Mo", 0.7761, 0.9231, 0.6992], ["Mo", 0.2761, 0.5769, 0.8529], ["Mo", 0.4231, 0.2761, 0.6992], ["Mo", 0.5769, 0.7239, 0.3008], ["Mo", 0.7239, 0.4231, 0.1471], ["Mo", 0.25, 0.75, 0.5], ["Mo", 0.75, 0.25, 0.5]]}, "by_method": {"r²SCAN": {"rho_lambda_1e-16_ohm_m2": {"along a": 15.2, "along c": 17.7, "mean": 15.9}, "ballistic_conductance_1e15_S_m2": {"(001)": 0.432, "(100)": 0.496, "(110)": 0.463, "(101)": 0.449, "(111)": 0.457, "mean over all planes": 0.471}, "area_of_both_spins_per_A2": 19.2, "mean_speed_1e5_m_s": 3.85, "states_per_eV_and_atom": 0.485}, "PBEsol": {"rho_lambda_1e-16_ohm_m2": {"along a": 15.0, "along c": 16.6, "mean": 15.5}, "ballistic_conductance_1e15_S_m2": {"(001)": 0.454, "(100)": 0.503, "(110)": 0.473, "(101)": 0.467, "(111)": 0.474, "mean over all planes": 0.484}, "area_of_both_spins_per_A2": 19.7, "mean_speed_1e5_m_s": 3.6, "states_per_eV_and_atom": 0.531}, "RPBE": {"rho_lambda_1e-16_ohm_m2": {"along a": 15.5, "along c": 17.4, "mean": 16.1}, "ballistic_conductance_1e15_S_m2": {"(001)": 0.435, "(100)": 0.487, "(110)": 0.456, "(101)": 0.448, "(111)": 0.455, "mean over all planes": 0.466}, "area_of_both_spins_per_A2": 19.0, "mean_speed_1e5_m_s": 3.46, "states_per_eV_and_atom": 0.551}, "r²SCAN with spin–orbit coupling": {"rho_lambda_1e-16_ohm_m2": {"along a": 15.4, "along c": 18.0, "mean": 16.2}, "ballistic_conductance_1e15_S_m2": {"(001)": 0.429, "(100)": 0.49, "(110)": 0.457, "(101)": 0.442, "(111)": 0.45, "mean over all planes": 0.464}, "area_of_both_spins_per_A2": 18.9, "mean_speed_1e5_m_s": 3.77, "states_per_eV_and_atom": 0.488}, "LAK": {"rho_lambda_1e-16_ohm_m2": {"along a": 15.3, "along c": 18.5, "mean": 16.2}, "ballistic_conductance_1e15_S_m2": {"(001)": 0.418, "(100)": 0.492, "(110)": 0.456, "(101)": 0.437, "(111)": 0.445, "mean over all planes": 0.462}, "area_of_both_spins_per_A2": 18.8, "mean_speed_1e5_m_s": 3.99, "states_per_eV_and_atom": 0.453}, "TASK": {"rho_lambda_1e-16_ohm_m2": {"along a": 15.2, "along c": 18.0, "mean": 16.1}, "ballistic_conductance_1e15_S_m2": {"(001)": 0.428, "(100)": 0.495, "(110)": 0.462, "(101)": 0.444, "(111)": 0.452, "mean over all planes": 0.467}, "area_of_both_spins_per_A2": 19.0, "mean_speed_1e5_m_s": 4.1, "states_per_eV_and_atom": 0.45}, "HSE06": {"rho_lambda_1e-16_ohm_m2": {"along a": 16.3, "along c": 19.6, "mean": 17.2}, "ballistic_conductance_1e15_S_m2": {"(001)": 0.39, "(100)": 0.462, "(110)": 0.429, "(101)": 0.412, "(111)": 0.419, "mean over all planes": 0.435}, "area_of_both_spins_per_A2": 17.7, "mean_speed_1e5_m_s": 4.57, "states_per_eV_and_atom": 0.367}}, "mean_rho_lambda": {"range_across_methods_as_percent_of_their_mean": 11.0, "over_copper's_in_the_same_functional": {"r²SCAN": 2.42, "PBEsol": 2.38, "RPBE": 2.33, "r²SCAN with spin–orbit coupling": 2.46, "LAK": 2.46, "TASK": 2.44, "HSE06": 2.62}}, "sheets_in_r²SCAN_at_0_K_with_at_least_1_percent_of_the_area": [{"copies": 1, "form": "open", "percent_of_the_area": 45.0, "mean_speed_1e5_m_s": 3.45}, {"copies": 1, "form": "closed, around holes", "percent_of_the_area": 28.0, "mean_speed_1e5_m_s": 4.48}, {"copies": 1, "form": "closed, around holes", "percent_of_the_area": 9.8, "mean_speed_1e5_m_s": 4.43}, {"copies": 2, "form": "closed, around electrons", "percent_of_the_area": 13.0, "mean_speed_1e5_m_s": 4.04}, {"copies": 4, "form": "closed, around electrons", "percent_of_the_area": 2.7, "mean_speed_1e5_m_s": 1.11}, {"copies": 2, "form": "closed, around holes", "percent_of_the_area": 1.3, "mean_speed_1e5_m_s": 2.48}], "percent_of_the_projected_states_within_0.1_eV_of_the_Fermi_level_in_r²SCAN": {"Si s": 1, "Si p": 4, "Si d": 2, "Mo s": 2, "Mo p": 2, "Mo d": 90}, "notes_on_the_results": {"doubts": ["In HSE06 the program warned of a possible lower state, with a gap or unpaired spins, though true metals can get that warning too. A search of the primitive cell found none."]}, "run_times": ["r²SCAN relaxation of the crystal, with a search for lower electronic states, in the DFT code (16 atoms): 53 s on one H200.", "PBEsol relaxation of the crystal, with a search for lower electronic states, in the DFT code (16 atoms): 477 s on 32 vCPUs (Intel Xeon).", "RPBE relaxation of the crystal, with a search for lower electronic states, in the DFT code (16 atoms): 361 s on 32 vCPUs (AMD EPYC).", "r²SCAN Fermi surface, in the DFT code (16 atoms): 96 s on 16 vCPUs (AMD EPYC).", "PBEsol Fermi surface, in the DFT code (16 atoms): 39 s on 16 vCPUs (AMD EPYC).", "RPBE Fermi surface, in the DFT code (16 atoms): 37 s on 16 vCPUs (AMD EPYC).", "r²SCAN with spin–orbit coupling Fermi surface, in the DFT code (16 atoms): 123 s on 16 vCPUs (AMD EPYC).", "LAK Fermi surface, in the DFT code (16 atoms): 46 s on 16 vCPUs (AMD EPYC).", "TASK Fermi surface, in the DFT code (16 atoms): 58 s on 16 vCPUs (AMD EPYC).", "HSE06 Fermi surface, in the DFT code (16 atoms): 139 s on 16 vCPUs (AMD EPYC).", "HSE06 Fermi surface after a search for lower electronic states, in the DFT code (16 atoms): 642 s on 16 vCPUs (AMD EPYC)."]}